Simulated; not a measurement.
{"formula": "RbAl(SeO3)(SeO4)", "space_group": "R-3m", "property": "Bader charges", "method": {"name": "r²SCAN, with Bader's analysis of the density", "program": "our DFT code", "known_error": "In our tests on over 100 crystals, our DFT code's and VASP's mean charges of an element differed by 0.01 e in the median, and by about 0.3 e at most, in perchlorates, where our DFT code's match a calculation with all the electrons."}, "notes": ["Sites are numbered by element in the order of the structure's list, and are given only where an element's atoms differ by 0.05 e or more.", "A Bader charge is not an oxidation state: in a salt it's usually smaller, and in an alloy it also counts how the atoms share the space.", "Our own script averages the atoms' charges, and gives any maximum of the density on a bond between two like atoms of a non-metal or metalloid to those atoms.", "The remaining notes are on the crystal's structure and ground state.", "The gap in r²SCAN is typically 20 to 30% too narrow, by our tests."], "structure": {"cell": {"a": 5.292, "c": 41.309}, "sites": [["Rb", "3a", 0, 0, 0], ["Rb", "3b", 0, 0, 0.5], ["Al", "6c", 0, 0, 0.0988], ["Se", "6c", 0, 0, 0.2295], ["Se", "6c", 0, 0, 0.3877], ["O", "6c", 0, 0, 0.3487], ["O", "18h", 0.1637, 0.8363, 0.0675], ["O", "18h", 0.1642, 0.8358, 0.7898]], "relaxed_in": "r²SCAN", "starting_structure": "a guess, made by putting other elements into another crystal's structure, and relaxing or resizing it with learned potentials"}, "values": {"mean_charges_e": {"Rb": 0.91, "Al": 2.61, "Se": 2.58, "O": -1.24}, "charges_of_unlike_sites_e": {"Se1": 2.11, "Se2": 3.06, "O1": -1.09, "O2": -1.25, "O3": -1.28}, "mean_basin_volumes_Å3": {"Rb": 26.7, "Al": 3.3, "Se": 11.1, "O": 15.9}}, "ground_state": {"method": "r²SCAN", "program": "our DFT code", "energy_above_hull_meV_per_atom": 10, "magnetic_order": "none"}, "notes_on_the_results": {"notes": ["The basins leave out 2% of the cell, where the density is under 0.001 electrons per bohr³."]}, "run_times": {"this_property": ["Our DFT code, r²SCAN single point with Bader charges (22 atoms, 121 k-points): 48 s on 4 vCPUs (Intel Xeon)."]}}